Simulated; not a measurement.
{"formula": "Sr4CuRh2O9", "space_group": "C2", "property": "Bader charges", "method": {"name": "r²SCAN+U (U = 3 eV on Cu), with Bader's analysis of the density", "program": "our DFT code", "known_error": "In our tests on over 100 crystals, our DFT code's and VASP's mean charges of an element differed by 0.01 e in the median, and by about 0.3 e at most, in perchlorates, where our DFT code's match a calculation with all the electrons."}, "notes": ["Sites are numbered by element in the order of the structure's list, and are given only where an element's atoms differ by 0.05 e or more.", "A Bader charge is not an oxidation state: in a salt it's usually smaller, and in an alloy it also counts how the atoms share the space.", "Our own script averages the atoms' charges, and gives any maximum of the density on a bond between two like atoms of a non-metal or metalloid to those atoms.", "Electrons between the atoms, as in an electride, count as an atom's unless the density has a maximum there.", "The remaining notes are on the crystal's structure and ground state.", "r²SCAN+U can choose the wrong magnetic order, or give one to a crystal that really has none."], "caution": "The crystal's structure or ground state is in some doubt; see the notes after the results.", "structure": {"cell": {"a": 16.674, "b": 9.691, "c": 8.045, "beta": 90.63}, "sites": [["Sr", "2a", 0, 0, 0], ["Sr", "2b", 0, 0.0288, 0.5], ["Sr", "4c", 0.0142, 0.6777, 0.2508], ["Sr", "4c", 0.1512, 0.1723, 0.2495], ["Sr", "4c", 0.1629, 0.2055, 0.7591], ["Sr", "4c", 0.1663, 0.5156, 0.4969], ["Sr", "4c", 0.1854, 0.5285, 0.0082], ["Cu", "2a", 0, 0.4184, 0], ["Cu", "4c", 0.1691, 0.7922, 0.7667], ["Rh", "4c", 0.0007, 0.3529, 0.6613], ["Rh", "4c", 0.166, 0.8544, 0.1021], ["Rh", "4c", 0.1671, 0.8613, 0.4269], ["O", "2b", 0, 0.5181, 0.5], ["O", "4c", 0.005, 0.1792, 0.7818], ["O", "4c", 0.0803, 0.4308, 0.1849], ["O", "4c", 0.0788, 0.4382, 0.8187], ["O", "4c", 0.0793, 0.919, 0.2609], ["O", "4c", 0.082, 0.2826, 0.5011], ["O", "4c", 0.0908, 0.756, 0.9493], ["O", "4c", 0.0929, 0.7706, 0.5791], ["O", "4c", 0.1561, 0.0236, 0.9702], ["O", "4c", 0.1602, 0.0316, 0.5398], ["O", "4c", 0.1776, 0.6899, 0.2681], ["O", "4c", 0.2482, 0.7989, 0.5894], ["O", "4c", 0.2503, 0.782, 0.9502], ["O", "4c", 0.2455, 0.9466, 0.2617]], "relaxed_in": "r²SCAN+U (U = 3 eV on Cu)", "starting_structure": "a guess, made by putting other elements into another crystal's structure, and relaxing or resizing it with learned potentials"}, "values": {"mean_charges_e": {"Sr": 1.62, "Cu": 1.05, "Rh": 1.51, "O": -1.17}, "charges_of_unlike_sites_e": {"Rh1": 1.52, "Rh2": 1.45, "Rh3": 1.55, "O1": -1.17, "O2": -1.19, "O3": -1.2, "O4": -1.18, "O5": -1.16, "O6": -1.11, "O7": -1.2, "O8": -1.15, "O9": -1.21, "O10": -1.1, "O11": -1.21, "O12": -1.15, "O13": -1.2, "O14": -1.17}, "mean_basin_volumes_Å3": {"Sr": 16.2, "Cu": 11.7, "Rh": 10.5, "O": 13.2}}, "ground_state": {"method": "r²SCAN+U", "program": "our DFT code", "energy_above_hull_meV_per_atom": 0, "magnetic_order": "ferromagnetic", "kind_of_order_is_decided_in_this_method": false}, "notes_on_the_results": {"notes": ["The remaining notes are on the crystal's structure and ground state.", "The magnetic order is undecided, since the lowest states are too close to rank with confidence.", "The ground state's Fermi level lies about 0.6 eV below a gap of about 0.8 eV, with 6 holes between them for every 48 atoms.", "The crystal comes out as a metal with its U, which suits insulators: a U favours moments, and an order of charges or orbitals that would open a gap can be missed.", "The ground state leaves out spin–orbit coupling, which is strong on Rh, and can change or remove the moments, and with them the order and any gap."]}, "run_times": {"this_property": ["Our DFT code, r²SCAN+U single point with Bader charges (48 atoms, 192 k-points, spin-polarised): 22 min on 16 vCPUs (AMD EPYC)."]}}